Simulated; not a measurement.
{"material": "amorphous Al₇₂Sr₁₆Si₁₂ oxide", "family": "silicate, aluminate and oxynitride glasses", "design": {"Al": 72, "Mg": 0, "Sr": 16, "La": 0, "Y": 0, "Sc": 0, "Ta": 0, "Ti": 0, "nitrogen": 0}, "nominal_atomic_percent": {"Al": 29.03, "Sr": 6.45, "Si": 4.84, "O": 59.68}, "method": "One small cell of this glass, which a learned potential quenched from the melt. r²SCAN in the DFT code relaxed the atoms without spin, in a cell whose volume the potential had set, and HSE06 was run on the result. A gap lies between a cell's highest filled and lowest empty levels at Γ, so tail and defect states count. The formation energy is from the elements' crystals and O₂ and N₂ molecules, with no correction. The quench is many orders of magnitude faster than any real melt's, and the glass has no hydrogen or pores, so a deposited film may be denser or lighter. This composition may crystallise or unmix when it is really melted.", "check_against_measurements": "None of these values has been checked against measurements.", "atoms_in_the_cell": {"Al": 22, "O": 47, "Si": 4, "Sr": 6}, "shows_crystalline_order": false, "formation_energy_ev_per_atom": -3.149, "r2scan_gap_ev": 3.977, "hse06_gap_ev": 5.037, "relaxation": {"converged": true, "steps": 5, "energy_change_ev": -0.067, "largest_force_left_ev_per_angstrom": 0.04}, "structure_from_the_learned_potential": {"cubic_cell_side_angstrom": 10.151, "positions_angstrom": {"Al": [[9.779, 8.259, 0.39], [4.56, 9.008, 8.678], [1.156, 2.927, 6.431], [2.255, 2.718, 3.271], [2.999, 1.071, 8.275], [5.523, 6.19, 3.639], [8.587, 1.919, 6.327], [5.381, 3.059, 4.224], [2.322, 7.164, 0.298], [4.067, 3.557, 6.751], [6.574, 7.706, 6.217], [4.787, 9.92, 1.351], [8.438, 6.216, 2.543], [3.471, 6.018, 8.465], [1.567, 8.02, 3.675], [2.173, 8.497, 6.59], [9.517, 9.326, 5.413], [4.557, 8.963, 4.567], [5.744, 0.994, 6.837], [6.78, 7.799, 9.524], [2.168, 5.547, 5.821], [2.508, 5.691, 2.848]], "O": [[4.225, 5.616, 2.659], [5.375, 9.806, 5.82], [6.699, 2.509, 3.134], [7.974, 8.505, 5.563], [5.093, 9.396, 2.976], [0.744, 7.233, 9.705], [9.194, 7.622, 1.869], [3.085, 9.809, 0.918], [5.639, 8.982, 0.088], [4.367, 4.574, 8.128], [0.994, 4.664, 6.776], [0.133, 8.891, 3.903], [2.636, 5.436, 9.964], [8.746, 5.383, 4.079], [8.165, 3.464, 5.633], [3.687, 7.559, 9.352], [1.81, 4.189, 2.312], [8.956, 0.827, 5.008], [1.719, 6.335, 4.32], [6.845, 6.853, 2.77], [4.768, 0.753, 8.341], [2.903, 9.511, 7.804], [1.49, 1.556, 2.125], [8.728, 4.852, 1.435], [7.367, 1.24, 7.354], [2.12, 7.301, 2.07], [3.502, 4.535, 5.45], [6.841, 6.096, 9.986], [5.285, 7.359, 4.969], [8.404, 8.463, 9.433], [8.743, 4.439, 9.047], [5.947, 8.031, 7.893], [0.443, 9.855, 0.488], [6.712, 3.514, 0.565], [7.391, 6.04, 6.359], [5.269, 2.497, 5.947], [10.061, 2.044, 7.292], [2.081, 1.618, 9.704], [0.451, 8.673, 6.642], [6.153, 4.706, 4.483], [5.38, 1.413, 1.085], [2.737, 2.394, 7.156], [3.977, 2.696, 3.28], [1.25, 2.688, 4.695], [2.634, 6.796, 7.024], [2.792, 8.737, 4.86], [8.12, 1.311, 1.352]], "Si": [[6.751, 2.134, 1.536], [1.766, 0.598, 0.842], [7.657, 4.93, 5.205], [7.742, 4.763, 0.098]], "Sr": [[9.556, 6.514, 7.656], [9.313, 2.733, 3.342], [4.231, 3.816, 0.807], [0.731, 4.011, 10.109], [7.702, 9.261, 3.095], [8.842, 0.806, 9.192]]}}, "structure_relaxed_by_dft": {"cubic_cell_side_angstrom": 10.151, "positions_angstrom": {"Al": [[9.787, 8.236, 0.397], [4.57, 9.018, 8.671], [1.139, 2.918, 6.413], [2.246, 2.729, 3.263], [2.989, 1.069, 8.235], [5.53, 6.209, 3.637], [8.576, 1.91, 6.336], [5.365, 3.07, 4.205], [2.33, 7.159, 0.298], [4.066, 3.572, 6.719], [6.575, 7.703, 6.208], [4.79, 9.921, 1.37], [8.448, 6.201, 2.566], [3.473, 6.017, 8.458], [1.552, 8.035, 3.681], [2.161, 8.486, 6.592], [9.515, 9.331, 5.414], [4.548, 8.973, 4.579], [5.742, 1.002, 6.84], [6.782, 7.794, 9.536], [2.167, 5.536, 5.818], [2.523, 5.705, 2.866]], "O": [[4.235, 5.641, 2.649], [5.371, 9.802, 5.839], [6.688, 2.514, 3.128], [7.979, 8.496, 5.566], [5.092, 9.396, 2.987], [0.753, 7.22, 9.704], [9.216, 7.589, 1.875], [3.086, 9.809, 0.928], [5.639, 8.988, 0.094], [4.364, 4.578, 8.099], [0.99, 4.657, 6.769], [0.129, 8.927, 3.897], [2.649, 5.436, 9.963], [8.753, 5.367, 4.102], [8.157, 3.463, 5.656], [3.695, 7.559, 9.347], [1.826, 4.211, 2.315], [8.931, 0.828, 5.005], [1.708, 6.344, 4.328], [6.865, 6.868, 2.788], [4.759, 0.761, 8.343], [2.904, 9.501, 7.795], [1.495, 1.589, 2.079], [8.726, 4.835, 1.458], [7.368, 1.218, 7.368], [2.13, 7.314, 2.076], [3.483, 4.518, 5.401], [6.886, 6.1, 9.998], [5.275, 7.366, 4.973], [8.403, 8.47, 9.456], [8.766, 4.407, 9.076], [5.962, 8.03, 7.901], [0.447, 9.84, 0.508], [6.705, 3.53, 0.575], [7.381, 6.033, 6.363], [5.262, 2.498, 5.935], [10.059, 2.021, 7.282], [2.055, 1.588, 9.667], [0.442, 8.655, 6.636], [6.157, 4.713, 4.459], [5.394, 1.408, 1.088], [2.736, 2.401, 7.128], [3.969, 2.696, 3.255], [1.226, 2.689, 4.677], [2.639, 6.787, 7.014], [2.78, 8.754, 4.864], [8.141, 1.359, 1.347]], "Si": [[6.755, 2.146, 1.538], [1.765, 0.594, 0.827], [7.647, 4.923, 5.213], [7.758, 4.757, 0.114]], "Sr": [[9.542, 6.476, 7.651], [9.278, 2.748, 3.362], [4.252, 3.84, 0.813], [0.727, 4.014, 0.014], [7.733, 9.252, 3.093], [8.83, 0.794, 9.192]]}}, "run_times": ["a learned potential's quench at 7 K/ps in LAMMPS, 4 melts to a run, 4 runs (399 to 400 atoms): 3,048 to 3,181 s each on 4 vCPUs (AMD EPYC).", "a learned potential's quench of 6 small cells in LAMMPS (82 atoms): 274 s on 4 vCPUs (AMD EPYC).", "r²SCAN relaxation, 6 runs (77 to 82 atoms): 26 to 43 s each on 16 vCPUs (AMD EPYC, Intel Xeon).", "r²SCAN single point, 6 runs (77 to 82 atoms): 7 to 11 s each on 16 vCPUs (AMD EPYC).", "HSE06 single point, 6 runs (77 to 82 atoms): 12 to 21 s each on 16 vCPUs (AMD EPYC, Intel Xeon)."]}